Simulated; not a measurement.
{"series": "Adsorption of the fluorocarbons on fluorinated anatase TiO₂(101), with 5.2 terminal F and 5.2 bridging F per nm²", "what_changes": "the carbon frame", "about": "These values are gathered from the members' own records, and the series may have further members that aren't given here. A pair of members is compared in the methods that have both. The methods disagree on it if two put it in opposite orders, each by more than any stated margin, and it's otherwise too close to tell if one is within that margin. Signs are counted likewise. A percentage is null where the mean size is within the margin. Agreement between methods doesn't show that they're right.", "quantities": [{"quantity": "adsorption energy, in eV", "methods_and_checks": ["Plane-wave PAW DFT, with one adsorbate in a periodic slab's cell. A learned potential proposed the poses, r²SCAN+rVV10 relaxed the best, and the other functionals took its lowest structure, which they relaxed again on metals and left as it was elsewhere, so another form may be lower in them. Each value is for the lowest structure found in which the adsorbate stays whole, counted from the clean slab and the free adsorbate, and is negative for binding. A member that reacted in every start, or in effect in its lowest structure, is missing. Reactions weren't searched for and no barrier was calculated, so a member with no remark on a lower product may be only metastable too. Members can also differ in their cell, as each one's coverage shows, and unlike surfaces in their slab's thickness and in how fully they're ended."], "members": [{"member": "CF4", "note": "0.9 per nm²; no bond to the surface; its class is unchecked against measurements", "r²SCAN+rVV10": -0.24, "rev-vdW-DF2": -0.14, "RPBE-D3": -0.12, "HSE06-D3": -0.17, "ωB97M-V": -0.21}, {"member": "C4F6", "note": "0.9 per nm²; no bond to the surface; its class is unchecked against measurements; its own record has a doubt", "r²SCAN+rVV10": -0.45, "rev-vdW-DF2": -0.31, "RPBE-D3": -0.29, "HSE06-D3": -0.37}, {"member": "C4F8", "note": "0.9 per nm²; no bond to the surface; its class is unchecked against measurements", "r²SCAN+rVV10": -0.39, "rev-vdW-DF2": -0.23, "RPBE-D3": -0.17, "HSE06-D3": -0.29, "ωB97M-V": -0.36}], "agreement": {"margin": 0.05, "all methods": {"on_each_member's_sign": {"agree": 3, "disagree": 0}, "on_each_pair's_order": {"agree": 2, "disagree": 0, "too_close_to_tell": 1}}, "rev-vdW-DF2 against r²SCAN+rVV10": {"on_each_member's_sign": {"agree": 3, "disagree": 0}, "on_each_pair's_order": {"agree": 3, "disagree": 0}, "mean_difference": 0.133, "mean_absolute_difference_as_percent_of_the_mean_size": 37.0, "mean_absolute_difference_in_changes_between_members_as_percent_of_their_mean_size": 28.6}, "RPBE-D3 against r²SCAN+rVV10": {"on_each_member's_sign": {"agree": 3, "disagree": 0}, "on_each_pair's_order": {"agree": 2, "disagree": 0, "too_close_to_tell": 1}, "mean_difference": 0.167, "mean_absolute_difference_as_percent_of_the_mean_size": 46.3, "mean_absolute_difference_in_changes_between_members_as_percent_of_their_mean_size": 47.6}, "HSE06-D3 against r²SCAN+rVV10": {"on_each_member's_sign": {"agree": 3, "disagree": 0}, "on_each_pair's_order": {"agree": 3, "disagree": 0}, "mean_difference": 0.0833, "mean_absolute_difference_as_percent_of_the_mean_size": 23.1, "mean_absolute_difference_in_changes_between_members_as_percent_of_their_mean_size": 14.3}, "ωB97M-V against r²SCAN+rVV10": {"on_each_member's_sign": {"agree": 2, "disagree": 0}, "on_each_pair's_order": {"agree": 1, "disagree": 0}, "mean_difference": 0.03, "mean_absolute_difference_as_percent_of_the_mean_size": 9.5, "mean_absolute_difference_in_changes_between_members_as_percent_of_their_mean_size": 0.0}}}]}